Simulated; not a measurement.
{"formula": "WRuIr2", "space_group": "Cmcm", "property": "Bader charges", "method": {"name": "r²SCAN, with Bader's analysis of the density", "program": "our DFT code", "known_error": "In our tests on over 100 crystals, our DFT code's and VASP's mean charges of an element differed by 0.01 e in the median, and by about 0.3 e at most, in perchlorates, where our DFT code's match a calculation with all the electrons."}, "notes": ["A Bader charge is not an oxidation state: in a salt it's usually smaller, and in an alloy it also counts how the atoms share the space.", "Our own script averages the atoms' charges, and gives any maximum of the density on a bond between two like atoms of a non-metal or metalloid to those atoms.", "Electrons between the atoms, as in an electride, count as an atom's unless the density has a maximum there.", "The values leave out spin–orbit coupling."], "caution": "The crystal's structure or ground state is in some doubt; see the notes after the results.", "structure": {"cell": {"a": 5.468, "b": 9.55, "c": 4.373}, "sites": [["W", "4c", 0, 0.1685, 0.25], ["Ru", "4c", 0, 0.6661, 0.25], ["Ir", "8g", 0.2484, 0.4163, 0.25]], "relaxed_in": "r²SCAN", "starting_structure": "a guess, made by putting other elements into another crystal's structure, and relaxing or resizing it with learned potentials"}, "values": {"mean_charges_e": {"W": 1.23, "Ru": -0.02, "Ir": -0.6}, "mean_basin_volumes_Å3": {"W": 12.3, "Ru": 13.4, "Ir": 15.7}}, "ground_state": {"method": "r²SCAN", "program": "our DFT code", "energy_above_hull_meV_per_atom": 0, "magnetic_order": "none"}, "notes_on_the_results": {"notes": ["The remaining notes are on the crystal's structure and ground state.", "Learned potentials relaxed some other structures of this formula and put them higher, and DFT didn't calculate them, so one may still be lower."]}, "run_times": {"this_property": ["Our DFT code, r²SCAN single point with Bader charges (8 atoms, 891 k-points): 34 s on 4 vCPUs (AMD EPYC)."]}}